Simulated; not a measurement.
{"material": "R-3c Ba₃W₂O₉(11-23) on Pnma NaMgF₃(001)", "family": "junctions of semiconductors and insulators", "design": {"substrate": "NaMgF3", "film": "Ba3W2O9", "fit": 1}, "method": "One abrupt interface between two stoichiometric slabs in vacuum, at 0 K, with the film strained to the substrate. Indices are on the axes of each space group's standard setting. Each crystal was relaxed beforehand in r²SCAN+rVV10 in VASP. The learned potential PET-MAD ranked its faces and endings, and with D3 chose the arrangement, and but for magnetic metals and some other magnets set the film's thinning and inner displacements and each slab's far face, which DFT holds as they are. r²SCAN+rVV10 in our DFT code (PAW, 480 eV, dipole correction) relaxed up to 6 Å on each side of the interface, and the same atoms of each slab alone, for up to three pairs of endings. The values are those of the pair with the highest work of separation less the cost of its two cuts, which is the potential's less what the bare slabs gain in DFT. Band edges are those of the unstrained bulk crystals in HSE06, plus any spin–orbit shift from r²SCAN in VASP, lined up by the atoms' potentials in each slab's middle, and followed to the interface along any field there.", "check_against_measurements": {"summary": "The valence offsets were compared with published measurements on 103 pairs, whatever face was measured, and the conduction offsets on 40, many of them derived from measured gaps. They were 0.91 and 0.93 eV off (root mean square). Half of the valence offsets were within 0.38 eV, but 19 missed by over 1 eV, and the worst by 3.9 eV. Sorted afterwards, those with a face that is said to be made neutral by a partly filled plane, or with a warning of a field, did no better than predicting no change, and those with a gap of over 6 eV were about 1.2 eV off. The work and the dipole are unchecked. About a fifth of the library was added after this comparison: most of its magnets, ordered alloys and semimetals, every crystal of over 24 atoms, and those with Pr, Nd or a noble gas.", "properties": {"valence offset": {"bar": "missed, with a mean error in a change of 0.92 eV, against a bar of 0.35 and 1.76 for predicting no change", "least_change_taken_as_resolved": "0.95 eV"}, "conduction offset": {"bar": "missed, with a mean error in a change of 0.70 eV, against a bar of 0.35 and 1.42 for predicting no change", "least_change_taken_as_resolved": "0.95 eV"}}}, "warnings": ["Only those faces of Ba₃W₂O₉ that have small cells were tried, so it may have one of lower energy.", "Nothing tests how far the two crystals would react in time, or whether this interface could be grown. Other faces, endings or oxygen contents can give very different values."], "caution": "Some of these results are doubtful; see the notes after them.", "substrate": {"formula": "NaMgF3", "space_group": "Pnma", "lattice_lengths_A": [5.442, 7.553, 5.269], "face": "(001)", "cells_in_the_ending": 1, "outer_planes_before_relaxing": "F₂, F at 0.5 Å, Na₂Mg₂ at 1.0 Å, F at 1.6 Å", "on_the_relaxed_bare_face": "each element's outermost atom lies at a depth of 0.0 Å for F, 0.5 Å for Na and 0.9 Å for Mg", "hse06_gap_eV": 9.61, "r2scan_rvv10_gap_without_spin_orbit_coupling_eV": 8.16, "spin_orbit_coupling_included": false, "bare_ionisation_energy_eV": 10.25, "bare_electron_affinity_eV": 0.65}, "film": {"formula": "Ba3W2O9", "space_group": "R-3c", "lattice_lengths_A": [10.1, 10.1, 13.839], "face": "(11-23)", "cells_in_the_ending": 1, "outer_planes_before_relaxing": "O, WO₅ at 0.7 Å, Ba₃WO₃ at 1.8 Å, Ba₃WO₃ at 2.3 Å (the cut goes through a plane of WO₆, and leaves it partly filled, with O)", "on_the_relaxed_bare_face": "each element's outermost atom lies at a depth of 0.0 Å for O, 1.1 Å for W and 1.5 Å for Ba", "note": "The lattice lengths are the unstrained crystal's, and the bare levels the strained film's.", "hse06_gap_eV": 4.92, "r2scan_rvv10_gap_without_spin_orbit_coupling_eV": 3.89, "spin_orbit_coupling_included": true, "bare_ionisation_energy_eV": 7.36, "bare_electron_affinity_eV": 2.44}, "fit": "1 cell of Ba₃W₂O₉(11-23) on 3 of NaMgF₃(001), with [01-1-1] along [010], in 123.3 Å² and 378 atoms; the film is strained by +3.3% and −0.3% in the plane and −1.0% along its normal", "values": {"valence_offset_eV": 2.41, "conduction_offset_eV": -2.27, "work_of_separation_J_per_m2": 0.77, "shortest_distance_across_A": 2.08, "interface_dipole_eV": -0.48, "alignment": "straddling (type I), with the lower conduction edge in Ba₃W₂O₉ and the higher valence edge in Ba₃W₂O₉"}, "standard_errors": {}, "definitions": {"valence_offset_eV": "The film's valence edge less the substrate's.", "conduction_offset_eV": "The film's conduction edge less the substrate's.", "work_of_separation_J_per_m2": "The energy to part the interface into two relaxed slabs, with the film still strained.", "shortest_distance_across_A": "The shortest distance between an atom of the substrate and one of the film.", "interface_dipole_eV": "How far joining raises the film's levels against the substrate's, from where a common vacuum level puts them."}, "search": ["the learned potential PET-MAD, with D3's dispersion, relaxed 32 placings, and has a work of separation of 0.83 J/m² for this one", "NaMgF₃ ends, before relaxing and in one cell of its face, in F₂, F at 0.5 Å, Na₂Mg₂ at 1.0 Å, F at 1.6 Å", "Ba₃W₂O₉ ends, before relaxing and in one cell of its face, in O, WO₅ at 0.7 Å, Ba₃WO₃ at 1.8 Å, Ba₃WO₃ at 2.3 Å (the cut goes through a plane of WO₆, and leaves it partly filled, with O)"], "other_endings": [], "bonding": "shortest distance across 2.08 Å (O–Mg, the film's atom first); contacts within 1.17 times their covalent radii and 0.7 Å of both atoms' shortest: O–Mg 3.2 per nm² at 2.08–2.14 Å, O–Na 4.1 per nm² at 2.23–2.61 Å, Ba–F 6.5 per nm² at 2.49–3.15 Å", "structure": {"cell_A": [[0.0, 7.553, 0.0], [-16.326, 0.0, 0.0], [0.0, 0.0, 53.76]], "symbols": "F F F Na Mg Mg Na F F F F F F Na Mg Mg Na F F F F F F Na Mg Mg Na F F F F F F Na Mg Mg Na F F F F F F Na Mg Mg Na F F F F F F Na Mg Mg Na F F F F F F Na Mg Mg Na F F F F F F Na Mg Mg Na F F F F F F Na Mg Mg Na F F F F F F Na Mg Mg Na F F F F F F Na Mg Mg Na F F F F F F Na Mg Mg Na F F F F F F Na Mg Mg Na F F F F F F Na Mg Mg Na F F F F F F Na Mg Mg Na F F F F F F Na Mg Mg Na F F F F F F Na Mg Mg Na F F F F F F Na Mg Mg Na F F F F F F Na Mg Mg Na F F F F F F Na Mg Mg Na F F F F F F Na Mg Mg Na F F F O W O O O O O Ba O Ba Ba W O O O O W Ba Ba O Ba O O O O O O W W O O O O O O Ba O Ba Ba W O O O O W Ba Ba O Ba O O O O O O W W O O O O O O Ba O Ba Ba W O O O O W Ba Ba O Ba O O O O O O W W O O O O O O Ba O Ba Ba W O O O O W Ba Ba O Ba O O O O O O W W O O O O O O Ba O Ba Ba W O O O O W Ba Ba O Ba O O O O O O W W O O O O O O Ba O Ba Ba W O O O O W Ba Ba O Ba O O O O O W O", "substrate_atoms": 210, "positions_from_the_learned_potential_A": [[-9.16, 3.71, 6.99], [-9.16, 0.08, 6.99], [-11.16, 5.67, 7.32], [-8.11, 1.89, 7.76], [-10.79, 7.49, 7.94], [-10.79, 3.84, 7.94], [-8.13, 5.67, 7.5], [-5.74, 1.89, 7.91], [-7.08, 4.05, 8.9], [-7.08, 7.28, 8.9], [-9.9, 4.09, 9.61], [-9.9, 7.24, 9.61], [-8.38, 1.89, 10.02], [-5.77, 5.67, 10.54], [-8.18, 0.0, 10.53], [-8.18, 3.78, 10.53], [-10.64, 1.89, 10.61], [-8.0, 5.67, 11.02], [-6.57, 3.4, 11.61], [-6.57, 0.38, 11.61], [-9.26, 3.4, 12.16], [-9.26, 0.38, 12.16], [-10.71, 5.66, 12.7], [-7.87, 1.89, 13.13], [-10.88, 0.0, 13.2], [-10.88, 3.78, 13.2], [-8.46, 5.66, 13.28], [-5.62, 1.89, 13.71], [-7.06, 4.16, 14.25], [-7.06, 7.17, 14.25], [-9.78, 4.16, 14.79], [-9.78, 7.17, 14.79], [-8.34, 1.89, 15.33], [-5.74, 5.66, 15.76], [-8.16, 0.0, 15.84], [-8.16, 3.78, 15.84], [-10.59, 1.89, 15.91], [-7.99, 5.66, 16.35], [-6.54, 3.4, 16.89], [-6.54, 0.38, 16.89], [-9.26, 3.4, 17.42], [-9.26, 0.38, 17.42], [-10.71, 5.66, 17.96], [-7.87, 1.89, 18.4], [-10.88, 0.0, 18.47], [-10.88, 3.78, 18.47], [-8.46, 5.66, 18.55], [-5.62, 1.89, 18.98], [-7.12, 4.05, 19.42], [-7.13, 7.26, 19.42], [-9.83, 4.09, 20.07], [-9.8, 7.2, 20.07], [-8.37, 1.85, 20.78], [-5.61, 5.6, 21.17], [-8.14, 7.5, 21.07], [-8.14, 3.75, 21.03], [-10.64, 1.92, 21.13], [-7.99, 5.61, 21.34], [-6.54, 3.49, 22.13], [-6.47, 0.03, 22.06], [-9.33, 3.7, 22.66], [-9.15, 0.02, 22.79], [-11.02, 5.6, 23.56], [-8.06, 2.09, 23.66], [-10.88, 0.05, 23.79], [-10.99, 3.66, 23.74], [-8.28, 5.5, 23.47], [-5.9, 1.68, 23.94], [-7.23, 3.98, 24.68], [-4.23, 7.4, 25.24], [-3.72, 3.71, 6.99], [-3.72, 0.08, 6.99], [-5.72, 5.67, 7.32], [-2.67, 1.89, 7.76], [-5.35, 7.49, 7.94], [-5.35, 3.84, 7.94], [-2.69, 5.67, 7.5], [-0.3, 1.89, 7.91], [-1.64, 4.05, 8.9], [-1.63, 7.28, 8.9], [-4.45, 4.09, 9.61], [-4.45, 7.24, 9.61], [-2.94, 1.89, 10.02], [-0.32, 5.67, 10.54], [-2.74, 0.0, 10.53], [-2.74, 3.78, 10.53], [-5.2, 1.89, 10.61], [-2.56, 5.67, 11.02], [-1.13, 3.4, 11.61], [-1.12, 0.38, 11.61], [-3.82, 3.4, 12.16], [-3.82, 0.38, 12.16], [-5.27, 5.66, 12.7], [-2.43, 1.89, 13.13], [-5.44, 0.0, 13.2], [-5.44, 3.78, 13.2], [-3.02, 5.66, 13.28], [-0.17, 1.89, 13.71], [-1.62, 4.16, 14.25], [-1.62, 7.17, 14.25], [-4.34, 4.16, 14.79], [-4.34, 7.17, 14.79], [-2.89, 1.89, 15.33], [-0.3, 5.66, 15.76], [-2.72, 0.0, 15.84], [-2.72, 3.78, 15.84], [-5.15, 1.89, 15.91], [-2.55, 5.66, 16.35], [-1.1, 3.4, 16.89], [-1.1, 0.38, 16.89], [-3.82, 3.4, 17.42], [-3.82, 0.38, 17.42], [-5.27, 5.66, 17.96], [-2.43, 1.89, 18.4], [-5.44, 0.0, 18.47], [-5.44, 3.78, 18.47], [-3.02, 5.66, 18.55], [-0.17, 1.89, 18.98], [-1.58, 4.14, 19.62], [-1.61, 7.16, 19.54], [-4.32, 4.14, 20.09], [-4.33, 7.16, 20.06], [-2.86, 1.91, 20.61], [-0.29, 5.69, 21.15], [-2.71, 0.03, 21.13], [-2.72, 3.76, 21.25], [-5.14, 1.83, 21.28], [-2.56, 5.68, 21.7], [-1.07, 3.54, 22.39], [-1.04, 0.51, 22.09], [-3.82, 3.25, 22.81], [-3.82, 0.32, 22.7], [-5.13, 5.48, 23.44], [-3.02, 1.72, 24.56], [-5.44, 7.39, 23.73], [-5.44, 3.58, 23.9], [-2.9, 5.79, 23.97], [-16.01, 2.07, 24.54], [-1.67, 4.18, 25.19], [-1.51, 0.01, 24.85], [-14.6, 3.71, 6.99], [-14.6, 0.08, 6.99], [-0.27, 5.67, 7.32], [-13.55, 1.89, 7.76], [-16.23, 7.49, 7.94], [-16.23, 3.84, 7.94], [-13.57, 5.67, 7.5], [-11.18, 1.89, 7.91], [-12.52, 4.05, 8.9], [-12.52, 7.28, 8.9], [-15.34, 4.09, 9.61], [-15.34, 7.24, 9.61], [-13.82, 1.89, 10.02], [-11.21, 5.67, 10.54], [-13.63, 0.0, 10.53], [-13.63, 3.78, 10.53], [-16.08, 1.89, 10.61], [-13.45, 5.67, 11.02], [-12.01, 3.4, 11.61], [-12.01, 0.38, 11.61], [-14.71, 3.4, 12.16], [-14.71, 0.38, 12.16], [-16.15, 5.66, 12.7], [-13.31, 1.89, 13.13], [0.0, 0.0, 13.2], [0.0, 3.78, 13.2], [-13.9, 5.66, 13.28], [-11.06, 1.89, 13.71], [-12.5, 4.16, 14.25], [-12.5, 7.17, 14.25], [-15.23, 4.16, 14.79], [-15.23, 7.17, 14.79], [-13.78, 1.89, 15.33], [-11.18, 5.66, 15.76], [-13.61, 0.0, 15.84], [-13.61, 3.78, 15.84], [-16.03, 1.89, 15.91], [-13.43, 5.66, 16.35], [-11.99, 3.4, 16.89], [-11.99, 0.38, 16.89], [-14.71, 3.4, 17.42], [-14.71, 0.38, 17.42], [-16.15, 5.66, 17.96], [-13.31, 1.89, 18.4], [0.0, 0.0, 18.47], [0.0, 3.78, 18.47], [-13.9, 5.66, 18.55], [-11.06, 1.89, 18.98], [-12.52, 4.14, 19.54], [-12.54, 7.24, 19.49], [-15.24, 4.18, 20.08], [-15.2, 7.16, 20.07], [-13.86, 1.95, 20.72], [-11.11, 5.7, 21.13], [-13.6, 0.04, 21.12], [-13.64, 3.86, 21.14], [-16.17, 2.12, 21.14], [-13.36, 5.72, 21.62], [-12.07, 3.32, 22.2], [-11.85, 0.32, 22.08], [-14.74, 3.77, 22.82], [-14.67, 0.36, 22.77], [-16.26, 5.9, 23.43], [-13.63, 2.11, 23.64], [-0.05, 0.27, 23.69], [-0.05, 4.04, 24.04], [-13.6, 5.87, 23.87], [-10.33, 1.91, 24.13], [-12.38, 3.41, 25.01], [-12.58, 0.5, 24.59], [-10.38, 5.46, 46.77], [-9.97, 4.11, 45.69], [-8.21, 3.84, 45.63], [-10.96, 2.65, 45.96], [-5.39, 4.9, 45.62], [-2.65, 6.11, 45.46], [-13.51, 1.03, 45.21], [-11.24, 0.01, 45.32], [-14.75, 6.2, 44.92], [-0.52, 4.75, 44.28], [-6.0, 2.48, 44.52], [-4.08, 5.49, 44.57], [-8.65, 0.78, 44.46], [-3.37, 3.6, 44.37], [-16.06, 1.68, 44.59], [-10.46, 4.77, 44.11], [-14.9, 0.3, 44.16], [-2.14, 0.78, 43.77], [-12.98, 3.19, 43.87], [-4.84, 7.09, 44.03], [-7.49, 5.88, 43.8], [-5.23, 4.57, 42.92], [-2.89, 5.57, 42.8], [-0.03, 7.13, 43.06], [-13.93, 0.84, 42.68], [-8.16, 3.04, 42.79], [-10.76, 1.89, 42.94], [-9.0, 1.42, 42.8], [-3.46, 3.67, 42.29], [-1.71, 3.17, 42.25], [-4.35, 2.08, 42.33], [-15.11, 4.32, 42.24], [-12.57, 5.6, 42.14], [-7.25, 0.56, 42.14], [-9.57, 7.09, 42.2], [-4.84, 6.77, 41.18], [-7.6, 5.6, 41.12], [-10.32, 4.25, 41.07], [-15.73, 1.74, 41.05], [-13.91, 5.05, 41.07], [-2.16, 0.46, 41.06], [-13.02, 3.16, 40.98], [-9.15, 1.53, 40.72], [-3.77, 4.24, 40.6], [-8.33, 7.17, 40.59], [-11.91, 0.44, 40.73], [-6.47, 2.86, 40.55], [-14.68, 6.59, 40.53], [-1.02, 5.52, 40.54], [-14.92, 4.12, 39.49], [-12.58, 5.16, 39.47], [-9.66, 6.64, 39.49], [-7.07, 0.3, 39.47], [-1.54, 2.68, 39.38], [-4.17, 1.51, 39.4], [-2.41, 1.09, 39.38], [-13.14, 3.23, 38.9], [-11.38, 2.8, 38.89], [-14.02, 1.64, 38.9], [-8.49, 4.01, 38.82], [-5.89, 5.23, 38.8], [-0.64, 0.19, 38.8], [-2.98, 6.71, 38.81], [-14.51, 6.38, 37.75], [-0.95, 5.25, 37.77], [-3.67, 3.91, 37.73], [-9.06, 1.45, 37.74], [-7.23, 4.7, 37.69], [-11.8, 0.12, 37.69], [-6.39, 2.81, 37.61], [-2.48, 1.16, 37.31], [-13.4, 3.85, 37.22], [-1.65, 6.82, 37.22], [-5.21, 0.07, 37.2], [-16.15, 2.53, 37.19], [-7.92, 6.28, 37.15], [-10.7, 5.15, 37.17], [-8.24, 3.78, 36.11], [-5.9, 4.81, 36.1], [-2.99, 6.3, 36.11], [-0.39, 7.51, 36.1], [-11.19, 2.34, 36.01], [-13.82, 1.17, 36.02], [-12.06, 0.74, 36.01], [-6.46, 2.89, 35.53], [-4.7, 2.46, 35.51], [-7.34, 1.29, 35.53], [-1.81, 3.67, 35.45], [-15.54, 4.88, 35.43], [-10.29, 7.4, 35.43], [-12.63, 6.36, 35.44], [-7.83, 6.04, 34.38], [-10.6, 4.9, 34.39], [-13.32, 3.56, 34.36], [-2.38, 1.1, 34.37], [-0.55, 4.36, 34.32], [-5.12, 7.33, 34.32], [-16.04, 2.46, 34.24], [-12.13, 0.82, 33.93], [-6.72, 3.51, 33.85], [-11.29, 6.47, 33.85], [-14.86, 7.27, 33.82], [-9.47, 2.18, 33.81], [-1.24, 5.93, 33.78], [-4.02, 4.81, 33.8], [-1.56, 3.43, 32.74], [-15.54, 4.47, 32.73], [-12.63, 5.95, 32.74], [-10.04, 7.16, 32.72], [-4.51, 1.99, 32.64], [-7.14, 0.82, 32.65], [-5.38, 0.39, 32.64], [-16.11, 2.54, 32.16], [-14.35, 2.11, 32.14], [-0.66, 0.95, 32.16], [-11.46, 3.32, 32.07], [-8.86, 4.53, 32.06], [-3.61, 7.06, 32.06], [-5.95, 6.02, 32.07], [-1.12, 5.71, 31.02], [-3.86, 4.55, 30.98], [-6.67, 3.21, 31.01], [-12.05, 0.75, 30.98], [-10.22, 4.05, 30.96], [-14.85, 6.88, 30.86], [-9.4, 2.1, 30.84], [-5.45, 0.47, 30.57], [-0.08, 3.15, 30.48], [-4.59, 6.13, 30.49], [-8.14, 6.98, 30.47], [-2.78, 1.91, 30.41], [-10.93, 5.62, 30.45], [-13.71, 4.38, 30.37], [-11.24, 3.11, 29.41], [-8.89, 4.17, 29.4], [-5.93, 5.61, 29.39], [-3.33, 6.85, 29.39], [-14.15, 1.5, 29.15], [-0.44, 0.42, 29.14], [-15.0, 7.46, 29.15], [-9.5, 2.25, 28.78], [-7.73, 1.81, 28.79], [-10.32, 0.62, 28.59], [-4.8, 2.92, 28.53], [-2.07, 4.07, 28.24], [-13.27, 6.51, 28.68], [-15.64, 5.53, 28.59], [-10.92, 5.41, 27.75], [-13.66, 3.96, 27.69], [-0.1, 2.67, 27.45], [-5.09, 0.31, 27.52], [-3.61, 3.5, 27.29], [-7.93, 6.58, 27.58], [-2.68, 1.82, 27.12], [-15.05, 7.44, 27.06], [-9.79, 3.01, 27.17], [-14.31, 5.53, 27.01], [-1.58, 6.46, 27.16], [-12.49, 1.51, 26.93], [-4.07, 5.28, 27.09], [-6.95, 4.01, 27.18], [-4.54, 3.15, 25.7], [-15.43, 4.83, 25.77], [-12.88, 6.04, 26.09], [-7.73, 1.56, 26.1], [-9.94, 7.13, 25.57], [-8.24, 7.44, 26.05], [-7.1, 6.75, 24.89]], "relaxed_positions_A": [[-9.16, 3.71, 6.99], [-9.16, 0.08, 6.99], [-11.16, 5.67, 7.32], [-8.11, 1.89, 7.76], [-10.79, 7.49, 7.94], [-10.79, 3.84, 7.94], [-8.13, 5.67, 7.5], [-5.74, 1.89, 7.91], [-7.08, 4.05, 8.9], [-7.08, 7.28, 8.9], [-9.9, 4.09, 9.61], [-9.9, 7.24, 9.61], [-8.38, 1.89, 10.02], [-5.77, 5.67, 10.54], [-8.18, 0.0, 10.53], [-8.18, 3.78, 10.53], [-10.64, 1.89, 10.61], [-8.0, 5.67, 11.02], [-6.57, 3.4, 11.61], [-6.57, 0.38, 11.61], [-9.26, 3.4, 12.16], [-9.26, 0.38, 12.16], [-10.71, 5.66, 12.7], [-7.87, 1.89, 13.13], [-10.88, 0.0, 13.2], [-10.88, 3.78, 13.2], [-8.46, 5.66, 13.28], [-5.62, 1.89, 13.71], [-7.06, 4.16, 14.25], [-7.06, 7.17, 14.25], [-9.78, 4.16, 14.79], [-9.78, 7.17, 14.79], [-8.34, 1.89, 15.33], [-5.74, 5.66, 15.76], [-8.16, 0.0, 15.84], [-8.16, 3.78, 15.84], [-10.59, 1.89, 15.91], [-7.99, 5.66, 16.35], [-6.54, 3.4, 16.89], [-6.54, 0.38, 16.89], [-9.26, 3.4, 17.42], [-9.26, 0.38, 17.42], [-10.71, 5.66, 17.96], [-7.87, 1.89, 18.4], [-10.88, 0.0, 18.47], [-10.88, 3.78, 18.47], [-8.46, 5.66, 18.55], [-5.62, 1.89, 18.98], [-7.12, 4.06, 19.42], [-7.12, 7.25, 19.43], [-9.82, 4.1, 20.07], [-9.8, 7.19, 20.07], [-8.37, 1.85, 20.77], [-5.61, 5.6, 21.17], [-8.14, 7.5, 21.08], [-8.14, 3.74, 21.03], [-10.64, 1.92, 21.13], [-7.99, 5.61, 21.36], [-6.54, 3.48, 22.12], [-6.47, 0.04, 22.06], [-9.34, 3.68, 22.66], [-9.15, 0.04, 22.8], [-11.01, 5.6, 23.56], [-8.06, 2.09, 23.68], [-10.89, 0.05, 23.8], [-10.99, 3.65, 23.75], [-8.32, 5.49, 23.48], [-5.88, 1.68, 23.93], [-7.24, 3.98, 24.68], [-4.26, 7.4, 25.26], [-3.72, 3.71, 6.99], [-3.72, 0.08, 6.99], [-5.72, 5.67, 7.32], [-2.67, 1.89, 7.76], [-5.35, 7.49, 7.94], [-5.35, 3.84, 7.94], [-2.69, 5.67, 7.5], [-0.3, 1.89, 7.91], [-1.64, 4.05, 8.9], [-1.63, 7.28, 8.9], [-4.45, 4.09, 9.61], [-4.45, 7.24, 9.61], [-2.94, 1.89, 10.02], [-0.32, 5.67, 10.54], [-2.74, 0.0, 10.53], [-2.74, 3.78, 10.53], [-5.2, 1.89, 10.61], [-2.56, 5.67, 11.02], [-1.13, 3.4, 11.61], [-1.12, 0.38, 11.61], [-3.82, 3.4, 12.16], [-3.82, 0.38, 12.16], [-5.27, 5.66, 12.7], [-2.43, 1.89, 13.13], [-5.44, 0.0, 13.2], [-5.44, 3.78, 13.2], [-3.02, 5.66, 13.28], [-0.17, 1.89, 13.71], [-1.62, 4.16, 14.25], [-1.62, 7.17, 14.25], [-4.34, 4.16, 14.79], [-4.34, 7.17, 14.79], [-2.89, 1.89, 15.33], [-0.3, 5.66, 15.76], [-2.72, 0.0, 15.84], [-2.72, 3.78, 15.84], [-5.15, 1.89, 15.91], [-2.55, 5.66, 16.35], [-1.1, 3.4, 16.89], [-1.1, 0.38, 16.89], [-3.82, 3.4, 17.42], [-3.82, 0.38, 17.42], [-5.27, 5.66, 17.96], [-2.43, 1.89, 18.4], [-5.44, 0.0, 18.47], [-5.44, 3.78, 18.47], [-3.02, 5.66, 18.55], [-0.17, 1.89, 18.98], [-1.58, 4.13, 19.62], [-1.62, 7.16, 19.54], [-4.33, 4.14, 20.1], [-4.33, 7.16, 20.06], [-2.87, 1.9, 20.61], [-0.28, 5.69, 21.16], [-2.71, 0.02, 21.14], [-2.72, 3.75, 21.26], [-5.15, 1.82, 21.29], [-2.55, 5.68, 21.71], [-1.07, 3.55, 22.39], [-1.04, 0.49, 22.09], [-3.81, 3.26, 22.83], [-3.82, 0.31, 22.71], [-5.14, 5.48, 23.44], [-3.05, 1.7, 24.56], [-5.45, 7.38, 23.74], [-5.45, 3.58, 23.9], [-2.92, 5.79, 23.98], [-16.02, 2.07, 24.56], [-1.67, 4.21, 25.22], [-1.53, -0.02, 24.84], [-14.6, 3.71, 6.99], [-14.6, 0.08, 6.99], [-0.27, 5.67, 7.32], [-13.55, 1.89, 7.76], [-16.23, 7.49, 7.94], [-16.23, 3.84, 7.94], [-13.57, 5.67, 7.5], [-11.18, 1.89, 7.91], [-12.52, 4.05, 8.9], [-12.52, 7.28, 8.9], [-15.34, 4.09, 9.61], [-15.34, 7.24, 9.61], [-13.82, 1.89, 10.02], [-11.21, 5.67, 10.54], [-13.63, 0.0, 10.53], [-13.63, 3.78, 10.53], [-16.08, 1.89, 10.61], [-13.45, 5.67, 11.02], [-12.01, 3.4, 11.61], [-12.01, 0.38, 11.61], [-14.71, 3.4, 12.16], [-14.71, 0.38, 12.16], [-16.15, 5.66, 12.7], [-13.31, 1.89, 13.13], [0.0, 0.0, 13.2], [0.0, 3.78, 13.2], [-13.9, 5.66, 13.28], [-11.06, 1.89, 13.71], [-12.5, 4.16, 14.25], [-12.5, 7.17, 14.25], [-15.23, 4.16, 14.79], [-15.23, 7.17, 14.79], [-13.78, 1.89, 15.33], [-11.18, 5.66, 15.76], [-13.61, 0.0, 15.84], [-13.61, 3.78, 15.84], [-16.03, 1.89, 15.91], [-13.43, 5.66, 16.35], [-11.99, 3.4, 16.89], [-11.99, 0.38, 16.89], [-14.71, 3.4, 17.42], [-14.71, 0.38, 17.42], [-16.15, 5.66, 17.96], [-13.31, 1.89, 18.4], [0.0, 0.0, 18.47], [0.0, 3.78, 18.47], [-13.9, 5.66, 18.55], [-11.06, 1.89, 18.98], [-12.51, 4.15, 19.55], [-12.53, 7.23, 19.5], [-15.24, 4.18, 20.08], [-15.2, 7.16, 20.07], [-13.84, 1.95, 20.7], [-11.11, 5.7, 21.13], [-13.59, 0.05, 21.12], [-13.64, 3.86, 21.15], [-16.15, 2.12, 21.15], [-13.36, 5.72, 21.64], [-12.07, 3.32, 22.22], [-11.85, 0.32, 22.08], [-14.75, 3.74, 22.81], [-14.68, 0.41, 22.76], [-16.21, 5.9, 23.44], [-13.64, 2.12, 23.66], [-0.05, 0.27, 23.7], [-0.06, 4.03, 24.03], [-13.61, 5.88, 23.89], [-10.33, 1.91, 24.17], [-12.38, 3.43, 25.03], [-12.59, 0.5, 24.58], [-10.37, 5.46, 46.76], [-9.96, 4.11, 45.68], [-8.2, 3.84, 45.62], [-10.95, 2.65, 45.95], [-5.38, 4.91, 45.62], [-2.64, 6.12, 45.45], [-13.5, 1.03, 45.21], [-11.22, 0.01, 45.31], [-14.74, 6.21, 44.91], [-0.5, 4.75, 44.27], [-5.99, 2.49, 44.51], [-4.07, 5.5, 44.56], [-8.64, 0.79, 44.46], [-3.36, 3.61, 44.36], [-16.05, 1.68, 44.59], [-10.45, 4.78, 44.1], [-14.89, 0.31, 44.15], [-2.13, 0.78, 43.77], [-12.97, 3.2, 43.86], [-4.83, 7.09, 44.02], [-7.48, 5.89, 43.8], [-5.22, 4.58, 42.92], [-2.88, 5.58, 42.79], [-0.02, 7.14, 43.05], [-13.92, 0.85, 42.68], [-8.15, 3.04, 42.78], [-10.75, 1.9, 42.93], [-8.99, 1.42, 42.79], [-3.45, 3.68, 42.29], [-1.7, 3.18, 42.24], [-4.34, 2.09, 42.33], [-15.1, 4.33, 42.23], [-12.56, 5.6, 42.13], [-7.24, 0.56, 42.13], [-9.56, 7.09, 42.19], [-4.83, 6.77, 41.17], [-7.59, 5.61, 41.11], [-10.31, 4.26, 41.06], [-15.72, 1.74, 41.04], [-13.9, 5.06, 41.06], [-2.15, 0.46, 41.05], [-13.01, 3.16, 40.97], [-9.14, 1.54, 40.71], [-3.76, 4.25, 40.6], [-8.32, 7.18, 40.58], [-11.9, 0.45, 40.72], [-6.46, 2.86, 40.54], [-14.66, 6.6, 40.52], [-1.01, 5.53, 40.53], [-14.91, 4.13, 39.48], [-12.57, 5.17, 39.47], [-9.65, 6.65, 39.48], [-7.06, 0.31, 39.46], [-1.53, 2.69, 39.38], [-4.16, 1.52, 39.39], [-2.4, 1.09, 39.37], [-13.13, 3.24, 38.89], [-11.37, 2.81, 38.88], [-14.01, 1.64, 38.89], [-8.48, 4.02, 38.81], [-5.88, 5.23, 38.79], [-0.63, 0.2, 38.79], [-2.97, 6.71, 38.8], [-14.5, 6.39, 37.74], [-0.94, 5.25, 37.76], [-3.66, 3.91, 37.72], [-9.05, 1.46, 37.73], [-7.22, 4.71, 37.68], [-11.79, 0.12, 37.69], [-6.38, 2.81, 37.6], [-2.47, 1.17, 37.3], [-13.39, 3.86, 37.21], [-1.64, 6.82, 37.21], [-5.2, 0.07, 37.19], [-16.14, 2.53, 37.18], [-7.91, 6.28, 37.14], [-10.69, 5.16, 37.16], [-8.23, 3.79, 36.11], [-5.89, 4.82, 36.09], [-2.97, 6.3, 36.1], [-0.38, 7.51, 36.09], [-11.18, 2.34, 36.0], [-13.81, 1.17, 36.02], [-12.05, 0.75, 36.0], [-6.45, 2.89, 35.52], [-4.69, 2.46, 35.51], [-7.33, 1.3, 35.52], [-1.8, 3.67, 35.44], [-15.53, 4.89, 35.42], [-10.28, 7.41, 35.42], [-12.61, 6.37, 35.43], [-7.82, 6.04, 34.37], [-10.59, 4.91, 34.39], [-13.31, 3.57, 34.35], [-2.37, 1.11, 34.36], [-0.54, 4.36, 34.31], [-5.11, 7.33, 34.31], [-16.03, 2.47, 34.23], [-12.12, 0.82, 33.93], [-6.71, 3.51, 33.84], [-11.28, 6.48, 33.84], [-14.85, 7.28, 33.82], [-9.46, 2.19, 33.8], [-1.23, 5.94, 33.77], [-4.01, 4.81, 33.79], [-1.55, 3.44, 32.73], [-15.53, 4.48, 32.72], [-12.62, 5.96, 32.73], [-10.02, 7.17, 32.72], [-4.5, 2.0, 32.63], [-7.13, 0.83, 32.64], [-5.37, 0.4, 32.63], [-16.1, 2.55, 32.15], [-14.34, 2.12, 32.13], [-0.65, 0.95, 32.15], [-11.45, 3.33, 32.06], [-8.85, 4.54, 32.05], [-3.6, 7.06, 32.05], [-5.93, 6.02, 32.06], [-1.11, 5.71, 30.99], [-3.84, 4.55, 30.98], [-6.65, 3.21, 30.98], [-12.04, 0.75, 30.97], [-10.21, 4.05, 30.96], [-14.85, 6.9, 30.88], [-9.4, 2.1, 30.83], [-5.44, 0.48, 30.56], [-0.06, 3.15, 30.47], [-4.58, 6.12, 30.48], [-8.14, 6.98, 30.46], [-2.77, 1.91, 30.39], [-10.93, 5.63, 30.45], [-13.69, 4.39, 30.38], [-11.23, 3.1, 29.41], [-8.88, 4.17, 29.4], [-5.92, 5.59, 29.39], [-3.32, 6.85, 29.38], [-14.17, 1.53, 29.16], [-0.44, 0.42, 29.14], [-14.99, 7.47, 29.16], [-9.49, 2.24, 28.78], [-7.73, 1.8, 28.79], [-10.31, 0.61, 28.6], [-4.79, 2.92, 28.56], [-2.07, 4.06, 28.27], [-13.27, 6.56, 28.71], [-15.63, 5.53, 28.6], [-10.93, 5.41, 27.75], [-13.62, 4.0, 27.71], [-0.09, 2.69, 27.49], [-5.12, 0.33, 27.55], [-3.61, 3.5, 27.32], [-7.92, 6.58, 27.59], [-2.69, 1.81, 27.14], [-15.05, 7.44, 27.07], [-9.78, 3.0, 27.17], [-14.32, 5.54, 27.01], [-1.61, 6.48, 27.16], [-12.48, 1.5, 26.93], [-4.08, 5.27, 27.11], [-6.94, 4.03, 27.18], [-4.54, 3.15, 25.73], [-15.4, 4.81, 25.76], [-12.88, 6.07, 26.11], [-7.72, 1.56, 26.1], [-9.95, 7.12, 25.6], [-8.25, 7.44, 26.06], [-7.12, 6.74, 24.89]], "largest_force_eV_per_A": 0.074}, "notes_on_the_results": {"warnings": ["Ba₃W₂O₉'s bare levels, and so the dipole, are those of its partly filled plane, and may be far from a real surface's. So may the line-up, where the crystals hardly bond.", "The joined cell has rearranged, moving an atom of F in NaMgF₃ by 2.9 Å and an atom of O in Ba₃W₂O₉ by 2.3 Å, and another search could end elsewhere."]}, "run_times": ["structure search with the learned potential PET-MAD and D3 (378 atoms): 1,291 s on 16 vCPUs (Intel Xeon).", "r²SCAN+rVV10 potentials and edges of a bulk crystal in our DFT code, 2 runs (20 to 28 atoms): 5 to 11 s each on 16 vCPUs (AMD EPYC, Intel Xeon).", "HSE06 band edges of a bulk crystal in our DFT code (20 atoms): 13 s on 16 vCPUs (AMD EPYC).", "HSE06 band edges of a bulk crystal in our DFT code (28 atoms): 9 s on 60 vCPUs (AMD EPYC).", "r²SCAN+rVV10 relaxation of a slab in our DFT code, 3 runs (168 to 378 atoms): 305 to 1,358 s each on 16 vCPUs (AMD EPYC).", "r²SCAN+rVV10 single point of a slab in our DFT code (378 atoms): 605 s on 60 vCPUs (Intel Xeon).", "r²SCAN+rVV10 single point of a slab in our DFT code, 2 runs (168 to 210 atoms): 206 to 435 s each on 16 vCPUs (AMD EPYC, Intel Xeon)."]}